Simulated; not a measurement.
{"formula": "BaBi6O4(AsO4)4", "space_group": "P-1", "property": "elastic stiffness", "method": {"name": "r²SCAN, from the stresses under strains of about 1% with the atoms relaxed, at 0 K", "program": "dft", "known_error": "In our tests of r²SCAN on semiconductors and insulators without moments, the bulk modulus was typically 6% from the measured one (167 crystals), and the shear modulus 4%, mostly too high (57)."}, "notes": ["The constants are the independent ones, in Voigt's notation, with x along a and y in the plane of a and b.", "The first three moduli are a polycrystal's, as Hill's means of Reuss's and Voigt's bounds, and they give the sound speeds and the Debye temperature. The hydrostatic bulk modulus is a single crystal's, in the limit of zero pressure. The minimum conductivity is Cahill's estimate of what vibrations alone would carry in the same solid fully disordered, at high temperature, and isn't the crystal's.", "An elastically stable crystal can still have unstable vibrations.", "The values leave out spin–orbit coupling.", "The remaining notes are on the crystal's structure and ground state.", "With spin–orbit coupling a gap in r²SCAN is usually too narrow, so it needn't be nearer the real one than the gap without."], "caution": "The crystal's structure or ground state is in some doubt; see the notes after the results.", "structure": {"cell": {"a": 7.19, "b": 7.91, "c": 9.37, "alpha": 107.18, "beta": 93.46, "gamma": 111.48}, "sites": [["Ba", "1a", 0, 0, 0], ["Bi", "2i", 0.2032, 0.708, 0.6699], ["Bi", "2i", 0.3324, 0.1178, 0.5131], ["Bi", "2i", 0.4393, 0.7959, 0.0802], ["As", "2i", 0.0453, 0.2752, 0.7547], ["As", "2i", 0.3554, 0.4075, 0.2647], ["O", "2i", 0.0583, 0.7961, 0.4318], ["O", "2i", 0.1273, 0.2669, 0.2885], ["O", "2i", 0.135, 0.8212, 0.1513], ["O", "2i", 0.157, 0.5188, 0.8312], ["O", "2i", 0.2149, 0.1702, 0.7555], ["O", "2i", 0.3348, 0.9061, 0.8969], ["O", "2i", 0.3606, 0.3246, 0.0773], ["O", "2i", 0.3849, 0.6408, 0.3164], ["O", "2i", 0.4455, 0.9693, 0.6326], ["O", "2i", 0.4608, 0.6149, 0.6299]], "relaxed_in": "r²SCAN", "starting_structure": "a guess, made by putting other elements into another crystal's structure, and relaxing or resizing it with learned potentials"}, "values": {"bulk_modulus_GPa": 54.1, "shear_modulus_GPa": 30.0, "young_modulus_GPa": 76.0, "poisson_ratio": 0.27, "elastically_stable": true, "elastic_constants_GPa": {"C11": 110, "C12": 18.5, "C13": 39.0, "C22": 96.7, "C23": 44.2, "C33": 85.4, "C44": 39.0, "C55": 36.3, "C66": 23.2, "C14": 4.0, "C15": -21.3, "C16": -0.4, "C24": -6.7, "C25": 2.1, "C26": -4.2, "C34": -3.2, "C35": -3.3, "C36": 4.7, "C45": 1.2, "C46": 0.4, "C56": 3.1}, "density_g_per_cm3": 7.18, "hydrostatic_bulk_modulus_GPa": 53.2, "bulk_modulus_bounds_GPa": [53.2, 55.1], "shear_modulus_bounds_GPa": [27.6, 32.4], "universal_anisotropy_index": 0.9, "bulk_over_shear_modulus": 1.8, "young_moduli_along_x_y_z_GPa": [80.4, 70.6, 54.5], "linear_compressibilities_along_x_y_z_per_TPa": [6.85, 6.49, 5.43], "longitudinal_sound_speed_km_per_s": 3.62, "transverse_sound_speed_km_per_s": 2.04, "mean_sound_speed_km_per_s": 2.27, "debye_temperature_K": 274, "minimum_lattice_thermal_conductivity_W_per_m_K": 0.71}, "ground_state": {"method": "r²SCAN", "program": "dft", "energy_above_hull_meV_per_atom": 0, "magnetic_order": "none"}, "notes_on_the_results": {"notes": ["The remaining notes are on the crystal's structure and ground state.", "The ground state's band edges weren't searched for again with spin–orbit coupling, so its gap with that may be too wide.", "Without spin–orbit coupling, a wide gap in r²SCAN of an oxide of Bi is typically within about 10% of the measured edge of absorption."]}, "run_times": {"this_property": ["r²SCAN relaxation in a fixed cell for the elastic constants, 13 runs (31 atoms, 48 k-points): from 22 s (4 steps) to 2.6 min (8 steps) on 16 vCPUs, summing to 18 min."]}}